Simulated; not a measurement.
{"material": "I4/mcm Co₂B(101) on Pmc2₁ AlGaN₂(010) [wurtzite (10-10)]", "family": "metals on semiconductors and insulators", "design": {"substrate": "AlGaN2", "film": "Co2B", "fit": 1}, "method": "One abrupt interface between two stoichiometric slabs in vacuum, at 0 K, with the film strained to the substrate. Indices are on the axes of each space group's standard setting. Each crystal was relaxed beforehand in r²SCAN+rVV10 in VASP. The learned potential PET-MAD ranked its faces and endings, and with D3 chose the arrangement, and but for magnetic metals and some other magnets set the film's thinning and inner displacements and each slab's far face, which DFT holds as they are. r²SCAN+rVV10 in our DFT code (PAW, 480 eV, dipole correction) relaxed up to 6 Å on each side of the interface, and the same atoms of each slab alone, for up to three pairs of endings. The values are those of the pair with the highest work of separation less the cost of its two cuts, which is the potential's less what the bare slabs gain in DFT. Band edges are those of the unstrained bulk crystals in HSE06, plus any spin–orbit shift from r²SCAN in VASP, lined up by the atoms' potentials in each slab's middle, and followed to the interface along any field there.", "check_against_measurements": {"summary": "The barriers were compared with published measurements on 249 pairs, whatever face was measured and with a pair's two barriers related by its measured gap, and were 0.45 eV off for electrons and 0.53 for holes (root mean square), with the largest misses on wide gaps. Their differences between two substrates under one metal beat predicting none, though for electrons only narrowly without the gaps of over 5 eV, but those between two metals on one substrate didn't: they were 0.44 eV off against 0.38, though 70% of those measured at 0.2 eV or more had the right sign. The works were compared with those of 62 pairs, mostly from liquid drops on ceramics or glass and then raised by 28% (the median by which the solid metals' calculated surface energies exceed their liquids' measured surface tensions), and were 0.76 J/m² too high on average, most of all on nitrides, SiC and diamond, and their differences were worse than predicting none (1.04 against 0.54 J/m²). The dipole is unchecked. Where two metals' barriers were calculated to differ by 0.65 eV or more, the measured difference was typically a third of that, so a ranking of metals is the calculation's, and may not hold in real contacts. The 25 electron barriers that were calculated at 0.6 eV or less, with 1.5 eV or more for holes, were 0.5 eV too low on average. About a fifth of the library was added after this comparison: most of its magnets, ordered alloys and semimetals, every crystal of over 24 atoms, and those with Pr, Nd or a noble gas. Eleven electron barriers with those metals, seven of them Cr's, were then 0.77 eV off, or 0.43 without Cr on BN, which was 2.2 eV too low. Three more were stopped unfinished.", "properties": {"electron barrier": {"bar": "missed, with an error in a change of substrate of 0.63 eV, against a bar of 0.40 and 1.31 for predicting no change", "least_change_taken_as_resolved": "0.65 eV"}, "hole barrier": {"bar": "missed, with an error in a change of substrate of 0.80 eV, against a bar of 0.40 and 1.71 for predicting no change", "least_change_taken_as_resolved": "0.8 eV"}}, "failed": {"a barrier's change between two metals on one substrate": "an error of 0.44 eV, against a bar of 0.40 and 0.38 for predicting no change", "work of separation": "an error in a change of 1.04 J/m², against a bar of 0.45 and 0.54 for predicting no change"}}, "known_limit": "Against measurements of liquid metals on crystals with a gap, this method's works of separation did worse than predicting no change. They are those of ideal, clean faces, and can be many times the measured ones, above all on diamond, SiC and nitrides.", "warnings": ["Under this face, AlGaN₂'s ordered cell has planes with unlike shares of Ga and Al, where a random alloy's are alike. So its bare levels and the values belong to this ordering and ending, and needn't be the alloy's.", "AlGaN₂ is a small ordered cell, which stands for a crystal whose mixed atoms are usually disordered. Its gap and band edges may differ from a random one's by a few tenths of an eV.", "Nothing tests how far the two crystals would react in time, or whether this interface could be grown. Other faces, endings or oxygen contents can give very different values."], "substrate": {"formula": "AlGaN2", "space_group": "Pmc2_1", "lattice_lengths_A": [3.141, 5.435, 5.088], "face": "(010)", "cells_in_the_ending": 1, "outer_planes_before_relaxing": "GaN, AlN at 0.9 Å, AlN at 2.7 Å", "on_the_relaxed_bare_face": "each element's outermost atom lies at a depth of 0.0 Å for N, 0.2 Å for Ga and 0.8 Å for Al", "hse06_gap_eV": 4.39, "r2scan_rvv10_gap_without_spin_orbit_coupling_eV": 3.55, "spin_orbit_coupling_included": true, "bare_ionisation_energy_eV": 6.84, "bare_electron_affinity_eV": 2.45}, "film": {"formula": "Co2B", "space_group": "I4/mcm", "lattice_lengths_A": [4.914, 4.914, 4.244], "face": "(101)", "cells_in_the_ending": 1, "outer_planes_before_relaxing": "CoB, Co at 0.5 Å, CoB at 1.7 Å, Co at 2.1 Å", "on_the_relaxed_bare_face": "each element's outermost atom lies at a depth of 0.0 Å for Co and 0.3 Å for B", "note": "The lattice lengths are the unstrained crystal's, and the bare levels the strained film's.", "bare_work_function_eV": 4.48}, "fit": "2 cells of Co₂B(101) on 2 of AlGaN₂(010), with [010] along [001], in 32.0 Å² and 106 atoms; the film is strained by +3.5% and −3.2% in the plane and −0.2% along its normal", "values": {"electron_barrier_eV": 1.71, "hole_barrier_eV": 2.67, "work_of_separation_J_per_m2": 2.77, "shortest_distance_across_A": 1.54, "interface_dipole_eV": 0.32}, "standard_errors": {}, "definitions": {"electron_barrier_eV": "The substrate's conduction edge less the Fermi level.", "hole_barrier_eV": "The Fermi level less the substrate's valence edge.", "work_of_separation_J_per_m2": "The energy to part the interface into two relaxed slabs, with the film still strained.", "shortest_distance_across_A": "The shortest distance between an atom of the substrate and one of the film.", "interface_dipole_eV": "How far joining raises the film's levels against the substrate's, from where a common vacuum level puts them."}, "search": ["the learned potential PET-MAD, with D3's dispersion, relaxed 32 placings, and has a work of separation of 2.39 J/m² for this one", "AlGaN₂ ends, before relaxing and in one cell of its face, in GaN, AlN at 0.9 Å, AlN at 2.7 Å", "Co₂B ends, before relaxing and in one cell of its face, in CoB, Co at 0.5 Å, CoB at 1.7 Å, Co at 2.1 Å", "AlGaN₂'s indices are on its ordered cell's axes, and its (010) is the (10-10) face of its parent wurtzite", "the potential has no spin, and was given Ni in place of Co", "in the search, ferromagnetic Co₂B kept its bulk's structure throughout"], "other_endings": [], "bonding": "shortest distance across 1.54 Å (B–N, the film's atom first); contacts within 1.17 times their covalent radii and 0.7 Å of both atoms' shortest: B–N 3.1 per nm² at 1.54 Å, B–Ga 3.1 per nm² at 2.15 Å, Co–N 6.3 per nm² at 2.21–2.27 Å, Co–Ga 15.6 per nm² at 2.43–2.76 Å, Co–Al 3.1 per nm² at 2.69 Å", "structure": {"cell_A": [[0.0, 5.088, 0.0], [-6.283, 0.0, 0.0], [0.0, 0.0, 44.8]], "symbols": "Ga N Al N N Al N Ga Ga N Al N N Al N Ga Ga N Al N N Al N Ga Ga N Al N N Al N Ga Ga N Al N N Al N Ga Ga N Al N N Al N Ga Ga N Al N N Al N Ga Ga N Al N N Al N Ga Co B Co Co B Co Co B Co Co B Co Co B Co Co B Co Co B Co Co B Co Co B Co Co B Co Co B Co Co B Co Co B Co Co B Co", "substrate_atoms": 64, "positions_from_the_learned_potential_A": [[-3.14, 0.17, 6.85], [-3.14, 1.96, 6.63], [-1.57, 2.53, 7.4], [-1.57, 4.42, 7.5], [-1.57, 1.89, 9.24], [-1.57, 0.01, 9.32], [-3.14, 4.5, 10.15], [-3.14, 2.53, 10.17], [-3.14, 0.0, 12.01], [-3.14, 1.96, 12.03], [-1.57, 2.54, 12.91], [-1.57, 4.43, 12.94], [-1.57, 1.89, 14.67], [-1.57, 0.0, 14.71], [-3.14, 4.51, 15.58], [-3.14, 2.55, 15.61], [-3.14, 0.0, 17.44], [-3.14, 1.96, 17.47], [-1.57, 2.54, 18.34], [-1.57, 4.43, 18.38], [-1.57, 1.89, 20.11], [-1.57, 0.0, 20.14], [-3.14, 4.51, 21.02], [-3.14, 2.55, 21.04], [-3.14, 5.09, 22.87], [-3.13, 1.96, 22.88], [-1.59, 2.54, 23.75], [-1.58, 4.43, 23.85], [-1.61, 1.86, 25.53], [-1.57, 5.07, 25.64], [-3.15, 4.52, 26.6], [-3.17, 2.53, 26.51], [-0.0, 0.17, 6.85], [-6.28, 1.96, 6.63], [-4.71, 2.53, 7.4], [-4.71, 4.42, 7.5], [-4.71, 1.89, 9.24], [-4.71, 0.01, 9.32], [-0.0, 4.5, 10.15], [-0.0, 2.53, 10.17], [0.0, 0.0, 12.01], [0.0, 1.96, 12.03], [-4.71, 2.54, 12.91], [-4.71, 4.43, 12.94], [-4.71, 1.89, 14.67], [-4.71, 0.0, 14.71], [0.0, 4.51, 15.58], [0.0, 2.55, 15.61], [0.0, 0.0, 17.44], [0.0, 1.96, 17.47], [-4.71, 2.54, 18.34], [-4.71, 4.43, 18.38], [-4.71, 1.89, 20.11], [-4.71, 0.0, 20.14], [0.0, 4.51, 21.02], [0.0, 2.55, 21.04], [-0.01, 5.08, 22.88], [-0.01, 1.96, 22.91], [-4.69, 2.56, 23.71], [-4.7, 4.44, 23.82], [-4.67, 1.89, 25.44], [-4.71, 0.04, 25.59], [-6.26, 4.5, 26.46], [-6.26, 2.58, 26.24], [-2.6, 4.16, 38.17], [-1.33, 2.48, 37.9], [-3.19, 1.62, 37.64], [-1.26, 0.79, 36.56], [-6.27, 2.48, 36.3], [-1.85, 3.33, 36.04], [-3.06, 1.62, 34.96], [-4.92, 2.48, 34.7], [-0.51, 1.62, 34.44], [-1.72, 3.33, 33.36], [-3.58, 2.48, 33.1], [-2.3, 0.79, 32.83], [-0.38, 1.62, 31.75], [-2.24, 2.48, 31.49], [-4.1, 1.62, 31.23], [-2.18, 0.79, 30.15], [-0.9, 2.48, 29.89], [-2.76, 3.33, 29.63], [-3.97, 1.62, 28.55], [-5.84, 2.48, 28.29], [-1.42, 1.62, 28.02], [-5.74, 1.62, 38.17], [-4.47, 5.02, 37.9], [-0.05, 4.16, 37.64], [-4.4, 3.33, 36.56], [-3.12, 5.02, 36.3], [-4.99, 0.79, 36.04], [-6.2, 4.16, 34.96], [-1.78, 5.02, 34.7], [-3.65, 4.16, 34.44], [-4.86, 0.79, 33.36], [-0.44, 5.02, 33.1], [-5.45, 3.33, 32.83], [-3.52, 4.16, 31.75], [-5.38, 5.02, 31.49], [-0.96, 4.16, 31.23], [-5.32, 3.33, 30.15], [-4.04, 5.02, 29.89], [-5.9, 0.79, 29.63], [-0.83, 4.16, 28.55], [-2.7, 5.02, 28.29], [-4.56, 4.16, 28.02]], "relaxed_positions_A": [[-3.14, 0.17, 6.85], [-3.14, 1.96, 6.63], [-1.57, 2.53, 7.4], [-1.57, 4.42, 7.5], [-1.57, 1.89, 9.24], [-1.57, 0.01, 9.32], [-3.14, 4.5, 10.15], [-3.14, 2.53, 10.17], [-3.14, 0.0, 12.01], [-3.14, 1.96, 12.03], [-1.57, 2.54, 12.91], [-1.57, 4.43, 12.94], [-1.57, 1.89, 14.67], [-1.57, 0.0, 14.71], [-3.14, 4.51, 15.58], [-3.14, 2.55, 15.61], [-3.14, 0.0, 17.44], [-3.14, 1.96, 17.47], [-1.57, 2.54, 18.34], [-1.57, 4.43, 18.38], [-1.57, 1.89, 20.11], [-1.57, 0.0, 20.14], [-3.14, 4.51, 21.02], [-3.14, 2.55, 21.04], [-3.12, 5.09, 22.87], [-3.11, 1.96, 22.89], [-1.56, 2.54, 23.79], [-1.56, 4.43, 23.83], [-1.55, 1.85, 25.56], [-1.52, 5.06, 25.62], [-3.16, 4.51, 26.49], [-3.16, 2.5, 26.56], [-0.0, 0.17, 6.85], [-6.28, 1.96, 6.63], [-4.71, 2.53, 7.4], [-4.71, 4.42, 7.5], [-4.71, 1.89, 9.24], [-4.71, 0.01, 9.32], [-0.0, 4.5, 10.15], [-0.0, 2.53, 10.17], [0.0, 0.0, 12.01], [0.0, 1.96, 12.03], [-4.71, 2.54, 12.91], [-4.71, 4.43, 12.94], [-4.71, 1.89, 14.67], [-4.71, 0.0, 14.71], [0.0, 4.51, 15.58], [0.0, 2.55, 15.61], [0.0, 0.0, 17.44], [0.0, 1.96, 17.47], [-4.71, 2.54, 18.34], [-4.71, 4.43, 18.38], [-4.71, 1.89, 20.11], [-4.71, 0.0, 20.14], [0.0, 4.51, 21.02], [0.0, 2.55, 21.04], [0.01, 5.09, 22.87], [0.01, 1.96, 22.9], [-4.69, 2.55, 23.73], [-4.69, 4.43, 23.79], [-4.66, 1.88, 25.46], [-4.72, 0.03, 25.53], [-6.23, 4.47, 26.43], [-6.2, 2.53, 26.42], [-2.58, 4.15, 38.19], [-1.3, 2.47, 37.93], [-3.17, 1.61, 37.67], [-1.24, 0.78, 36.59], [-6.24, 2.47, 36.33], [-1.82, 3.32, 36.06], [-3.04, 1.61, 34.98], [-4.9, 2.47, 34.72], [-0.48, 1.61, 34.46], [-1.69, 3.32, 33.38], [-3.56, 2.47, 33.12], [-2.28, 0.78, 32.86], [-0.35, 1.63, 31.8], [-2.22, 2.48, 31.46], [-4.09, 1.62, 31.26], [-2.17, 0.74, 30.17], [-0.91, 2.51, 29.92], [-2.8, 3.39, 29.54], [-4.0, 1.62, 28.66], [-5.93, 2.4, 28.54], [-1.53, 1.62, 28.15], [-5.72, 1.61, 38.19], [-4.44, 5.01, 37.93], [-0.02, 4.15, 37.67], [-4.38, 3.32, 36.59], [-3.1, 5.01, 36.33], [-4.96, 0.78, 36.06], [-6.18, 4.15, 34.98], [-1.76, 5.01, 34.72], [-3.62, 4.15, 34.46], [-4.84, 0.78, 33.38], [-0.42, 5.01, 33.12], [-5.42, 3.32, 32.86], [-3.48, 4.16, 31.76], [-5.38, 5.01, 31.55], [-0.98, 4.15, 31.25], [-5.29, 3.33, 30.22], [-4.1, 5.02, 29.88], [-5.96, 0.76, 29.7], [-0.88, 4.26, 28.49], [-2.83, 5.05, 27.88], [-4.76, 4.18, 28.06]], "largest_force_eV_per_A": 0.042}, "run_times": ["structure search with the learned potential PET-MAD and D3 (106 atoms): 124 s on 16 vCPUs (Intel Xeon).", "r²SCAN+rVV10 potentials and edges of a bulk crystal in our DFT code (8 atoms): 5 s on 16 vCPUs (AMD EPYC).", "HSE06 band edges of a bulk crystal in our DFT code (8 atoms): 7 s on 16 vCPUs (AMD EPYC).", "r²SCAN+rVV10 relaxation of a slab in our DFT code, 3 runs (42 to 106 atoms): 38 to 1,189 s each on 16 vCPUs (AMD EPYC).", "r²SCAN+rVV10 single point of a slab in our DFT code, 3 runs (42 to 106 atoms): 63 to 569 s each on 16 vCPUs (AMD EPYC)."]}